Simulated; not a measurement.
{"formula": "RbCaCl3", "space_group": "I4/mcm", "property": "Bader charges", "method": {"name": "r²SCAN+rVV10, with Bader's analysis of the density", "program": "our DFT code", "known_error": "In our tests on over 100 crystals, our DFT code's and VASP's mean charges of an element differed by 0.01 e in the median, and by about 0.3 e at most, in perchlorates, where our DFT code's match a calculation with all the electrons."}, "notes": ["A Bader charge is not an oxidation state: in a salt it's usually smaller, and in an alloy it also counts how the atoms share the space.", "Our own script averages the atoms' charges, and gives any maximum of the density on a bond between two like atoms of a non-metal or metalloid to those atoms.", "The remaining notes are on the crystal's structure and ground state.", "The gap of a halide in r²SCAN+rVV10 is typically 25 to 35% too narrow, by our tests."], "structure": {"cell": {"a": 7.37, "c": 10.846}, "sites": [["Rb", "4b", 0, 0.5, 0.25], ["Ca", "4c", 0, 0, 0], ["Cl", "4a", 0, 0, 0.25], ["Cl", "8h", 0.1864, 0.6864, 0]], "relaxed_in": "r²SCAN+rVV10", "starting_structure": "a guess, made by putting other elements into another crystal's structure, and relaxing or resizing it with learned potentials"}, "values": {"mean_charges_e": {"Rb": 0.88, "Ca": 1.59, "Cl": -0.82}, "mean_basin_volumes_Å3": {"Rb": 29.6, "Ca": 12.7, "Cl": 34.9}}, "ground_state": {"method": "r²SCAN+rVV10", "program": "our DFT code", "energy_above_hull_meV_per_atom": 0, "magnetic_order": "none"}, "run_times": {"this_property": ["Our DFT code, r²SCAN+rVV10 single point with Bader charges (10 atoms, 5×5×5 k-mesh): 24 s on 4 vCPUs (Intel Xeon)."]}}